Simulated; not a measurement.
{"capacitor": "A film of wurtzite Al₀.₆₇Sc₀.₃₃N (0001), 8 cation planes thick, at the polar bulk's lattice, between B-ended ZrB₂(0001) electrodes", "model": "It's a periodic stack at 0 K, which starts as one domain with abrupt, coherent interfaces, though the search may move their outermost anions. One slab of the electrode joins the film's top to the next image's bottom, which shorts the capacitor. The cell's area is 27.6 Å², each plane has 3 of the film's cations, and the electrodes are strained onto it. The alloy is one ordered arrangement, with the same composition in every layer, and its rarer cations in zigzag chains of neighbours across the film, so its gap can differ from a random alloy's. Unless a change is named, the film starts stoichiometric, in whole bilayers. Polarisation is counted from the flat, layered form's, so it points to the metal-polar face.", "method": "Plane-wave PAW DFT in VASP 6.6.1 at 520 eV, with 6 irreducible k-points, Gaussian smearing of 0.15 eV and no spin. For each face the learned potential PET-MAD proposed structures, from a basin-hopping search of the registry and the outermost atoms' places, at one orientation of the electrode. Where it found several low ones, they were ranked by three DFT steps each, in a film of 6 cation planes whose middle was held as in the bulk. The whole stack's atoms and its third cell vector were then relaxed in r²SCAN+rVV10, with PET-MAD proposing the steps. Every other method is a single point on that structure. A barrier is the distance from the Fermi level to the film's band edge, extrapolated to its outermost cations along the straight line of the electrostatic potential at its middle's atoms, whose slope is the field. In a polar (001) fluorite that line is fitted with a tail from each face, which falls to 31% a plane, so its field is the one that the middle would have without the faces' distortions. r²SCAN+rVV10's edges are those of a crystal that repeats the film's middle, on a Γ-centred mesh and without spin–orbit coupling. Each other method's edges are those, moved by its difference from r²SCAN+rVV10 in the bulk. r²SCAN+rVV10, PBEsol, LDA and RPBE, whose gaps are too small, are each self-consistent in the whole stack, as is TASK, whose gap is wider. The values with HSE06's edges keep r²SCAN+rVV10's potential and Fermi level in the stack. Here HSE06 is also self-consistent in the whole stack, electrode included, on a coarser mesh of 2 irreducible k-points. Its difference from r²SCAN+rVV10 on that mesh is added to r²SCAN+rVV10's values on the usual one. A hybrid isn't reliable in metals, so neither HSE06 value is a reference for the other. As a second code, Quantum ESPRESSO 7.5 repeats PBEsol on the same structure and k-points, with PseudoDojo's norm-conserving pseudopotentials at 84 Ry.", "known_errors": "These ideal interfaces miss our marks against measured ones, which are rough, oxidised and full of defects. Our 52 barriers with HSE06's edges are a mean of 0.6 eV (28%) off, counting three that we couldn't calculate as wholly wrong, and their changes between electrodes 0.47 eV (94%), with 71% of signs right. In GaN the Fermi level always came out too near the valence band, by up to 1.2 eV. In our own tests, HSE06 in the whole stack differed from its edges alone by a mean of 0.15 eV, and by up to 0.7 (25%). An electrode twice as thick moved two stacks' barriers by up to 0.07 eV (3%), and Quantum ESPRESSO matched VASP's PBEsol barriers to a mean of 0.01 eV (under 1%). Faces of nearly the same energy can have very different barriers, and the search can miss a lower one. Between HfO₂, Hf₀.₅Zr₀.₅O₂ and ZrO₂ on one electrode, beyond the usual shift between those films, 30% of the barriers differed by over 0.25 eV (14% of their mean), and the worst by 2.5 eV, which can reverse the change on switching. So such a difference may come from the face that was found, and not from the film or electrode.", "the_film's_bulk": {"lattice": "stress-free", "atoms_in_its_cell": 12, "that_cell's_r²SCAN+rVV10_edges_A": [5.636, 5.657, 4.96], "angles_deg": [90.0, 90.0, 119.9], "gaps_eV": {"r²SCAN+rVV10": 3.28, "PBEsol": 2.8, "LDA": 2.75, "RPBE": 2.94, "TASK": 3.93, "HSE06": 4.2}, "the_polar_phase's_r²SCAN+rVV10_polarisation_across_the_film_uC_per_cm2": 106.3, "its_PBEsol_optical_permittivity": 5.7}, "the_electrodes": {"crystal": "AlB₂-type ZrB₂", "face": "B-ended ZrB₂(0001)", "r²SCAN+rVV10_bulk_a_b_c_A": [3.165, 3.165, 3.546], "principal_strains_to_fit_the_film_percent": [3.3, 2.8], "atomic_planes": 7, "atoms_in_its_first_plane": {"B": 6}}, "outcome_polarised_upwards": "It stays polar, with 107% of the bulk's polarisation across its middle.", "barriers_at_the_bottom_and_top_eV": {"HSE06's edges on r²SCAN+rVV10's line-up": {"for_electrons": [1.55, 2.66], "for_holes": [2.87, 1.77]}, "r²SCAN+rVV10": {"for_electrons": [1.21, 2.32], "for_holes": [2.3, 1.19]}, "PBEsol": {"for_electrons": [0.99, 2.02], "for_holes": [2.03, 1.01]}, "LDA": {"for_electrons": [0.96, 1.96], "for_holes": [2.01, 1.02]}, "RPBE": {"for_electrons": [1.1, 2.14], "for_holes": [2.07, 1.03]}, "TASK": {"for_electrons": [1.57, 2.77], "for_holes": [2.58, 1.38]}, "HSE06 in the whole stack": {"for_electrons": [1.64, 2.76], "for_holes": [2.79, 1.66]}, "PBEsol in Quantum ESPRESSO": {"for_electrons": [1.0, 2.03], "for_holes": [2.03, 1.0]}}, "barriers_on_the_coarser_mesh_eV": {"r²SCAN+rVV10": {"for_electrons": [1.17, 2.29], "for_holes": [2.34, 1.22]}, "HSE06": {"for_electrons": [1.59, 2.73], "for_holes": [2.83, 1.69]}}, "run_times": ["search for an interface's structure with the learned potential PET-MAD, 2 runs (57 atoms): 249 to 308 s each on 32 vCPUs (AMD EPYC).", "first relaxation of a capacitor with the learned potential PET-MAD, 7 runs (69 to 81 atoms): 13 to 17 s each on 8 vCPUs (AMD EPYC).", "PBEsol single points of a capacitor, and of a crystal that repeats its film's middle, in Quantum ESPRESSO (81 atoms): 881 s on 32 vCPUs (AMD EPYC)."]}